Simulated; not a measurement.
{"material": "Fd-3m LaRu₂(110) on F-43m ScAuSn(110)", "family": "metals on semiconductors and insulators", "design": {"substrate": "ScAuSn", "film": "LaRu2", "fit": 1}, "method": "One abrupt interface between two stoichiometric slabs in vacuum, at 0 K, with the film strained to the substrate. Indices are on the axes of each space group's standard setting. Each crystal was relaxed beforehand in r²SCAN+rVV10 in VASP. The learned potential PET-MAD ranked its faces and endings, and with D3 chose the arrangement, and but for magnetic metals and some other magnets set the film's thinning and inner displacements and each slab's far face, which DFT holds as they are. r²SCAN+rVV10 in our DFT code (PAW, 480 eV, dipole correction) relaxed up to 6 Å on each side of the interface, and the same atoms of each slab alone, for up to three pairs of endings. The values are those of the pair with the highest work of separation less the cost of its two cuts, which is the potential's less what the bare slabs gain in DFT. Band edges are those of the unstrained bulk crystals in HSE06, plus any spin–orbit shift from r²SCAN in VASP, lined up by the atoms' potentials in each slab's middle, and followed to the interface along any field there.", "check_against_measurements": {"summary": "The barriers were compared with published measurements on 249 pairs, whatever face was measured and with a pair's two barriers related by its measured gap, and were 0.45 eV off for electrons and 0.53 for holes (root mean square), with the largest misses on wide gaps. Their differences between two substrates under one metal beat predicting none, though for electrons only narrowly without the gaps of over 5 eV, but those between two metals on one substrate didn't: they were 0.44 eV off against 0.38, though 70% of those measured at 0.2 eV or more had the right sign. The works were compared with those of 62 pairs, mostly from liquid drops on ceramics or glass and then raised by 28% (the median by which the solid metals' calculated surface energies exceed their liquids' measured surface tensions), and were 0.76 J/m² too high on average, most of all on nitrides, SiC and diamond, and their differences were worse than predicting none (1.04 against 0.54 J/m²). The dipole is unchecked. Where two metals' barriers were calculated to differ by 0.65 eV or more, the measured difference was typically a third of that, so a ranking of metals is the calculation's, and may not hold in real contacts. The 25 electron barriers that were calculated at 0.6 eV or less, with 1.5 eV or more for holes, were 0.5 eV too low on average. About a fifth of the library was added after this comparison: most of its magnets, ordered alloys and semimetals, every crystal of over 24 atoms, and those with Pr, Nd or a noble gas. Eleven electron barriers with those metals, seven of them Cr's, were then 0.77 eV off, or 0.43 without Cr on BN, which was 2.2 eV too low. Three more were stopped unfinished.", "properties": {"electron barrier": {"bar": "missed, with an error in a change of substrate of 0.63 eV, against a bar of 0.40 and 1.31 for predicting no change", "least_change_taken_as_resolved": "0.65 eV"}, "hole barrier": {"bar": "missed, with an error in a change of substrate of 0.80 eV, against a bar of 0.40 and 1.71 for predicting no change", "least_change_taken_as_resolved": "0.8 eV"}}, "failed": {"a barrier's change between two metals on one substrate": "an error of 0.44 eV, against a bar of 0.40 and 0.38 for predicting no change", "work of separation": "an error in a change of 1.04 J/m², against a bar of 0.45 and 0.54 for predicting no change"}}, "known_limit": "Against measurements of liquid metals on crystals with a gap, this method's works of separation did worse than predicting no change. They are those of ideal, clean faces, and can be many times the measured ones, above all on diamond, SiC and nitrides. Our DFT code often warns that a k-mesh, which is shifted off Γ, lacks the crystal's symmetry. For 107 bulk crystals with that warning, the HSE06 gaps were within 0.1 eV of VASP's. Its effect on the slabs is untested.", "warnings": ["Nothing tests how far the two crystals would react in time, or whether this interface could be grown. Other faces, endings or oxygen contents can give very different values."], "caution": "Some of these results are doubtful; see the notes after them.", "substrate": {"formula": "ScAuSn", "space_group": "F-43m", "lattice_lengths_A": [6.45, 6.45, 6.45], "face": "(110)", "cells_in_the_ending": 1, "outer_planes_before_relaxing": "ScAuSn, ScAuSn at 2.3 Å", "on_the_relaxed_bare_face": "each element's outermost atom lies at a depth of 0.0 Å for Sn, 0.3 Å for Sc and 0.3 Å for Au", "hse06_gap_eV": 0.16, "r2scan_rvv10_gap_without_spin_orbit_coupling_eV": 0.22, "spin_orbit_coupling_included": true, "bare_ionisation_energy_eV": 4.16, "bare_electron_affinity_eV": 4.01}, "film": {"formula": "LaRu2", "space_group": "Fd-3m", "lattice_lengths_A": [7.657, 7.657, 7.657], "face": "(110)", "cells_in_the_ending": 1, "outer_planes_before_relaxing": "Ru₂, La₂Ru₂ at 1.4 Å, Ru₂ at 2.7 Å", "on_the_relaxed_bare_face": "each element's outermost atom lies at a depth of 0.0 Å for Ru and 0.2 Å for La", "note": "The lattice lengths are the unstrained crystal's, and the bare levels the strained film's.", "bare_work_function_eV": 3.82}, "fit": "2 cells of LaRu₂(110) on 3 of ScAuSn(110), with [001] along [1-1-2], in 88.2 Å² and 150 atoms; the film is strained by +3.2% and +3.2% in the plane and −5.9% along its normal", "values": {"electron_barrier_eV": 0.3, "hole_barrier_eV": -0.14, "work_of_separation_J_per_m2": 2.86, "shortest_distance_across_A": 2.62, "interface_dipole_eV": -0.49}, "standard_errors": {"electron_barrier_eV": 0.14, "hole_barrier_eV": 0.14, "interface_dipole_eV": 0.14}, "definitions": {"electron_barrier_eV": "The substrate's conduction edge less the Fermi level.", "hole_barrier_eV": "The Fermi level less the substrate's valence edge.", "work_of_separation_J_per_m2": "The energy to part the interface into two relaxed slabs, with the film still strained.", "shortest_distance_across_A": "The shortest distance between an atom of the substrate and one of the film.", "interface_dipole_eV": "How far joining raises the film's levels against the substrate's, from where a common vacuum level puts them.", "standard_errors": "Rough allowances for tied endings, a field in a slab, charge in r²SCAN's bands or a semimetal's gap on the k-mesh. They aren't statistical, and leave out the method's own error."}, "search": ["the learned potential PET-MAD, with D3's dispersion, relaxed 32 placings of 3 pairs of endings, and has a work of separation of 2.82 J/m² for this one", "ScAuSn ends, before relaxing and in one cell of its face, in ScAuSn, ScAuSn at 2.3 Å", "LaRu₂ ends, before relaxing and in one cell of its face, in Ru₂, La₂Ru₂ at 1.4 Å, Ru₂ at 2.7 Å"], "other_endings": ["in the same DFT with LaRu₂ ending in Ru, La₂Ru₂ at 1.4 Å, Ru₂ at 2.7 Å (the cut goes through a plane of Ru₂, and leaves it partly filled, with Ru), which ranks 0.16 J/m² behind: electron barrier 0.28 eV, hole barrier −0.13 eV, dipole −0.78 eV and work of separation 2.64 J/m², with a bare work function of 3.51 eV for LaRu₂ and Ru–Sc nearest across (its joined cell's furthest atom, of Ru, moved 1.93 Å; less sure, for a negative barrier, states deep in a bare slab's gap, a rearranged joined cell and a rearranged bare slab)", "in the same DFT with LaRu₂ ending in La₂Ru₂, Ru₂ at 1.4 Å, La₂Ru₂ at 2.7 Å, which ranks 0.39 J/m² behind: electron barrier 0.29 eV, hole barrier −0.14 eV, dipole −1.57 eV and work of separation 2.51 J/m², with a bare work function of 2.73 eV for LaRu₂ and Ru–Sc nearest across (its joined cell's furthest atom, of Sn, moved 0.83 Å; less sure, for a negative barrier and states deep in a bare slab's gap)"], "bonding": "shortest distance across 2.62 Å (Ru–Au, the film's atom first); contacts within 1.17 times their covalent radii and 0.7 Å of both atoms' shortest: Ru–Au 9.1 per nm² at 2.62–3.29 Å, Ru–Sc 10.2 per nm² at 2.65–3.15 Å, Ru–Sn 12.5 per nm² at 2.69–3.27 Å, La–Sc 3.4 per nm² at 3.13–3.34 Å, La–Sn 4.5 per nm² at 3.21–3.35 Å, La–Au 2.3 per nm² at 3.27–3.32 Å", "structure": {"cell_A": [[4.561, 6.45, 0.0], [-9.121, 6.45, 0.0], [0.0, 0.0, 48.0]], "symbols": "Sc Au Sn Sc Au Sn Sc Au Sn Sc Au Sn Sc Au Sn Sc Au Sn Sc Au Sn Sc Au Sn Sc Au Sn Sc Au Sn Sc Au Sn Sc Au Sn Sc Au Sn Sc Au Sn Sc Au Sn Sc Au Sn Sc Au Sn Sc Au Sn Sc Au Sn Sc Au Sn Sc Au Sn Sc Au Sn Sc Au Sn Sc Au Sn Sc Au Sn Sc Au Sn Sc Au Sn Sc Au Sn Sc Au Sn Sc Au Sn La La Ru Ru Ru Ru La La Ru Ru Ru Ru La La Ru Ru Ru Ru La La Ru Ru Ru Ru La La Ru Ru Ru Ru La La Ru Ru Ru Ru La La Ru Ru Ru Ru La La Ru Ru Ru Ru La La Ru Ru Ru Ru La La Ru Ru Ru Ru", "substrate_atoms": 90, "positions_from_the_learned_potential_A": [[-2.28, 9.73, 7.21], [-4.56, 11.41, 7.16], [-2.29, 6.58, 6.88], [-4.56, 6.45, 9.38], [-2.28, 8.03, 9.41], [-4.56, 9.65, 9.39], [-2.28, 9.67, 11.68], [-4.56, 11.29, 11.68], [-2.28, 6.45, 11.68], [-0.0, 6.45, 13.96], [-2.28, 8.06, 13.96], [-4.56, 9.67, 13.96], [-2.28, 9.67, 16.24], [-4.56, 4.84, 16.24], [-2.28, 6.45, 16.24], [-4.56, 6.45, 18.52], [-2.28, 8.06, 18.52], [-0.0, 9.67, 18.52], [-2.28, 9.67, 20.8], [-4.56, 11.29, 20.8], [-2.28, 6.45, 20.8], [-4.56, 6.45, 23.08], [-2.28, 8.06, 23.08], [-4.56, 9.67, 23.08], [-2.27, 9.7, 25.37], [-4.61, 11.22, 25.31], [-2.21, 6.49, 25.35], [-4.25, 6.49, 27.72], [-2.06, 8.11, 27.6], [-5.06, 9.96, 27.91], [2.28, 3.28, 7.21], [-0.0, 4.96, 7.16], [-6.85, 6.58, 6.88], [0.0, 0.0, 9.38], [-6.84, 8.03, 9.41], [-0.0, 3.2, 9.39], [2.28, 3.22, 11.68], [0.0, 4.84, 11.68], [-6.84, 6.45, 11.68], [-4.56, 6.45, 13.96], [-6.84, 8.06, 13.96], [0.0, 3.22, 13.96], [2.28, 3.22, 16.24], [-4.56, 11.29, 16.24], [-6.84, 6.45, 16.24], [0.0, 0.0, 18.52], [-6.84, 8.06, 18.52], [-4.56, 9.67, 18.52], [2.28, 3.22, 20.8], [0.0, 4.84, 20.8], [-6.84, 6.45, 20.8], [0.0, 0.0, 23.08], [-6.84, 8.06, 23.08], [0.0, 3.22, 23.08], [-6.88, 9.58, 25.43], [0.03, 4.8, 25.35], [-6.83, 6.41, 25.42], [4.41, 6.51, 27.42], [-6.87, 7.76, 27.82], [0.06, 3.29, 27.76], [-2.28, 3.28, 7.21], [-4.56, 4.96, 7.16], [2.28, 6.58, 6.88], [0.0, 6.45, 9.38], [2.28, 8.03, 9.41], [-0.0, 9.65, 9.39], [-2.28, 3.22, 11.68], [-4.56, 4.84, 11.68], [2.28, 6.45, 11.68], [4.56, 6.45, 13.96], [-2.28, 1.61, 13.96], [-4.56, 3.22, 13.96], [-2.28, 3.22, 16.24], [-0.0, 4.84, 16.24], [2.28, 6.45, 16.24], [0.0, 6.45, 18.52], [-2.28, 1.61, 18.52], [-0.0, 3.22, 18.52], [-2.28, 3.22, 20.8], [-4.56, 4.84, 20.8], [2.28, 6.45, 20.8], [0.0, 6.45, 23.08], [2.28, 8.06, 23.08], [-4.56, 3.22, 23.08], [-2.26, 3.26, 25.37], [-4.52, 4.91, 25.28], [2.23, 6.47, 25.34], [-0.01, 6.26, 27.74], [2.19, 8.07, 27.66], [-4.5, 3.43, 27.57], [-0.13, 2.63, 41.12], [0.5, 8.36, 40.69], [-2.24, 6.75, 40.49], [-0.07, 5.25, 40.5], [-2.28, 4.41, 39.35], [2.17, 5.88, 39.37], [-0.61, 6.79, 38.0], [0.51, 3.54, 38.01], [-2.22, 1.92, 38.44], [-4.64, 3.63, 38.43], [2.25, 5.98, 36.88], [-2.38, 4.28, 36.87], [-0.64, 1.89, 35.6], [0.53, 8.37, 35.6], [-2.34, 6.73, 35.6], [-0.05, 5.13, 35.6], [-2.33, 4.32, 34.33], [2.23, 5.93, 34.33], [-0.61, 6.62, 33.03], [0.48, 3.55, 33.04], [-2.38, 1.84, 33.04], [-4.46, 3.51, 32.95], [2.29, 5.81, 31.71], [-2.38, 4.32, 31.62], [-0.71, 1.86, 30.52], [0.52, 8.15, 30.41], [-2.19, 6.42, 30.05], [-0.03, 4.96, 30.11], [-2.34, 4.23, 29.0], [2.48, 5.7, 29.14], [-4.69, 5.85, 41.12], [-4.06, 11.59, 40.69], [2.32, 3.53, 40.49], [-4.63, 8.47, 40.5], [-6.84, 7.63, 39.35], [-2.39, 9.1, 39.37], [-5.17, 10.02, 38.0], [-4.05, 6.76, 38.01], [-6.78, 5.14, 38.44], [-0.07, 0.41, 38.43], [-2.31, 9.2, 36.88], [-6.94, 7.5, 36.87], [-5.2, 5.11, 35.6], [-4.03, 11.59, 35.6], [2.22, 3.51, 35.6], [-4.61, 8.36, 35.6], [-6.89, 7.55, 34.33], [-2.33, 9.16, 34.33], [-5.21, 9.92, 32.98], [-3.95, 6.76, 32.9], [-6.9, 5.12, 33.01], [-0.11, 0.2, 33.02], [-2.12, 9.28, 31.9], [-6.95, 7.46, 31.91], [-5.23, 5.04, 30.35], [-3.94, 11.66, 30.38], [2.07, 3.56, 30.29], [-3.21, 8.71, 29.88], [-5.5, 8.16, 30.12], [-2.52, 11.0, 27.68]], "relaxed_positions_A": [[-2.28, 9.73, 7.21], [-4.56, 11.41, 7.16], [-2.29, 6.58, 6.88], [-4.56, 6.45, 9.38], [-2.28, 8.03, 9.41], [-4.56, 9.65, 9.39], [-2.28, 9.67, 11.68], [-4.56, 11.29, 11.68], [-2.28, 6.45, 11.68], [0.0, 6.45, 13.96], [-2.28, 8.06, 13.96], [-4.56, 9.67, 13.96], [-2.28, 9.67, 16.24], [-4.56, 4.84, 16.24], [-2.28, 6.45, 16.24], [-4.56, 6.45, 18.52], [-2.28, 8.06, 18.52], [0.0, 9.67, 18.52], [-2.28, 9.67, 20.8], [-4.56, 11.29, 20.8], [-2.28, 6.45, 20.8], [-4.56, 6.45, 23.08], [-2.28, 8.06, 23.08], [-4.56, 9.67, 23.08], [-2.26, 9.72, 25.39], [-4.6, 11.25, 25.31], [-2.22, 6.46, 25.33], [-4.28, 6.45, 27.77], [-2.09, 8.03, 27.53], [-5.26, 10.04, 28.0], [2.28, 3.28, 7.21], [-0.0, 4.96, 7.16], [-6.85, 6.58, 6.88], [0.0, 0.0, 9.38], [-6.84, 8.03, 9.41], [-0.0, 3.2, 9.39], [2.28, 3.22, 11.68], [0.0, 4.84, 11.68], [-6.84, 6.45, 11.68], [-4.56, 6.45, 13.96], [-6.84, 8.06, 13.96], [0.0, 3.22, 13.96], [2.28, 3.22, 16.24], [-4.56, 11.29, 16.24], [-6.84, 6.45, 16.24], [0.0, 0.0, 18.52], [-6.84, 8.06, 18.52], [-4.56, 9.67, 18.52], [2.28, 3.22, 20.8], [0.0, 4.84, 20.8], [-6.84, 6.45, 20.8], [0.0, 0.0, 23.08], [-6.84, 8.06, 23.08], [0.0, 3.22, 23.08], [-6.89, 9.59, 25.42], [0.02, 4.79, 25.37], [-6.84, 6.42, 25.43], [4.4, 6.49, 27.44], [-6.92, 7.74, 27.84], [-0.02, 3.29, 27.81], [-2.28, 3.28, 7.21], [-4.56, 4.96, 7.16], [2.28, 6.58, 6.88], [0.0, 6.45, 9.38], [2.28, 8.03, 9.41], [-0.0, 9.65, 9.39], [-2.28, 3.22, 11.68], [-4.56, 4.84, 11.68], [2.28, 6.45, 11.68], [4.56, 6.45, 13.96], [-2.28, 1.61, 13.96], [-4.56, 3.22, 13.96], [-2.28, 3.22, 16.24], [0.0, 4.84, 16.24], [2.28, 6.45, 16.24], [0.0, 6.45, 18.52], [-2.28, 1.61, 18.52], [0.0, 3.22, 18.52], [-2.28, 3.22, 20.8], [-4.56, 4.84, 20.8], [2.28, 6.45, 20.8], [0.0, 6.45, 23.08], [2.28, 8.06, 23.08], [-4.56, 3.22, 23.08], [-2.27, 3.25, 25.37], [-4.52, 4.91, 25.28], [2.22, 6.46, 25.34], [-0.03, 6.26, 27.81], [2.17, 8.05, 27.65], [-4.54, 3.39, 27.54], [-0.1, 2.63, 41.03], [0.53, 8.36, 40.6], [-2.21, 6.75, 40.41], [-0.04, 5.25, 40.42], [-2.25, 4.41, 39.26], [2.2, 5.88, 39.29], [-0.58, 6.79, 37.92], [0.54, 3.54, 37.93], [-2.19, 1.92, 38.36], [-4.61, 3.63, 38.35], [2.28, 5.98, 36.8], [-2.35, 4.28, 36.79], [-0.61, 1.89, 35.52], [0.56, 8.37, 35.52], [-2.31, 6.74, 35.52], [-0.02, 5.13, 35.52], [-2.3, 4.32, 34.25], [2.26, 5.93, 34.25], [-0.63, 6.63, 32.99], [0.48, 3.52, 32.97], [-2.42, 1.84, 33.01], [-4.47, 3.45, 32.91], [2.17, 5.77, 31.68], [-2.37, 4.35, 31.57], [-0.81, 1.85, 30.56], [0.44, 8.2, 30.41], [-2.23, 6.53, 30.04], [-0.1, 4.99, 30.14], [-2.46, 4.2, 29.04], [2.4, 5.71, 29.25], [-4.66, 5.85, 41.03], [-4.03, 11.59, 40.6], [2.35, 3.53, 40.41], [-4.6, 8.47, 40.42], [-6.81, 7.63, 39.26], [-2.36, 9.1, 39.29], [-5.14, 10.02, 37.92], [-4.02, 6.76, 37.93], [-6.75, 5.14, 38.36], [-0.05, 0.41, 38.35], [-2.28, 9.2, 36.8], [-6.91, 7.5, 36.79], [-5.17, 5.11, 35.52], [-4.0, 11.6, 35.52], [2.25, 3.51, 35.52], [-4.58, 8.36, 35.52], [-6.86, 7.55, 34.25], [-2.3, 9.16, 34.25], [-5.22, 9.9, 32.94], [-3.97, 6.74, 32.87], [-6.91, 5.18, 32.95], [-0.06, 0.24, 33.06], [-2.17, 9.29, 31.88], [-6.88, 7.57, 31.78], [-5.26, 5.02, 30.38], [-4.01, 11.76, 30.49], [1.88, 3.3, 30.01], [-3.14, 8.9, 29.78], [-5.31, 8.07, 30.03], [-2.64, 10.77, 27.91]], "largest_force_eV_per_A": 0.056}, "notes_on_the_results": {"warnings": ["Alone, the slab of ScAuSn has states deep in its gap, as a face that isn't fully reconstructed does. Its bare levels, the dipole and the work may therefore be far from a real surface's, and so may the line-up where the crystals hardly bond.", "A negative barrier's size isn't reliable, since the edges were corrected after the charge had settled, and the k-mesh misses the band's extremum. It means that there is little or no barrier, and that the other is about the gap.", "The joined cell has rearranged, moving an atom of Ru in LaRu₂ by 2.1 Å, and another search could end elsewhere.", "The crystals have begun to react or mix, and the values include that. These atoms have lost at least half of their shortest bonds to their own crystal, and are bonded to the other: 1 Ru of LaRu₂ (from Ru to Sn).", "Alone, the slab of LaRu₂ has rearranged, moving an atom of Ru by 1.8 Å, much as in the joined cell. Its bare levels are that slab's, and the work is measured against it."]}, "run_times": ["structure search with the learned potential PET-MAD and D3 (150 atoms): 388 s on 16 vCPUs (AMD EPYC).", "r²SCAN+rVV10 potentials and edges of a bulk crystal in our DFT code (3 atoms): 4 s on 16 vCPUs (AMD EPYC).", "HSE06 band edges of a bulk crystal in our DFT code (3 atoms): 10 s on 16 vCPUs (AMD EPYC).", "r²SCAN+rVV10 relaxation of a slab in our DFT code, 9 runs (60 to 150 atoms): 126 to 3,370 s each on 16 vCPUs (AMD EPYC, Intel Xeon).", "r²SCAN+rVV10 single point of a slab in our DFT code, 3 runs (150 atoms): 331 to 630 s each on 60 vCPUs (Intel Xeon).", "r²SCAN+rVV10 single point of a slab in our DFT code, 4 runs (60 to 90 atoms): 98 to 132 s each on 16 vCPUs (AMD EPYC, Intel Xeon)."]}